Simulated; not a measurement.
{"material": "Fm-3m BaO(100) on P6₃/mmc CuAlO₂(10-10)", "family": "junctions of semiconductors and insulators", "design": {"substrate": "CuAlO2 P6_3/mmc", "film": "BaO", "fit": 1}, "method": "One abrupt interface between two stoichiometric slabs in vacuum, at 0 K, with the film strained to the substrate. Indices are on the axes of each space group's standard setting. Each crystal was relaxed beforehand in r²SCAN+rVV10 in VASP. The learned potential PET-MAD ranked its faces and endings, and with D3 chose the arrangement, and but for magnetic metals and some other magnets set the film's thinning and inner displacements and each slab's far face, which DFT holds as they are. r²SCAN+rVV10 in our DFT code (PAW, 480 eV, dipole correction) relaxed up to 6 Å on each side of the interface, and the same atoms of each slab alone, for up to three pairs of endings. The values are those of the pair with the highest work of separation less the cost of its two cuts, which is the potential's less what the bare slabs gain in DFT. Band edges are those of the unstrained bulk crystals in HSE06, plus any spin–orbit shift from r²SCAN in VASP, lined up by the atoms' potentials in each slab's middle, and followed to the interface along any field there.", "check_against_measurements": {"summary": "The valence offsets were compared with published measurements on 103 pairs, whatever face was measured, and the conduction offsets on 40, many of them derived from measured gaps. They were 0.91 and 0.93 eV off (root mean square). Half of the valence offsets were within 0.38 eV, but 19 missed by over 1 eV, and the worst by 3.9 eV. Sorted afterwards, those with a face that is said to be made neutral by a partly filled plane, or with a warning of a field, did no better than predicting no change, and those with a gap of over 6 eV were about 1.2 eV off. The work and the dipole are unchecked. About a fifth of the library was added after this comparison: most of its magnets, ordered alloys and semimetals, every crystal of over 24 atoms, and those with Pr, Nd or a noble gas.", "properties": {"valence offset": {"bar": "missed, with a mean error in a change of 0.92 eV, against a bar of 0.35 and 1.76 for predicting no change", "least_change_taken_as_resolved": "0.95 eV"}, "conduction offset": {"bar": "missed, with a mean error in a change of 0.70 eV, against a bar of 0.35 and 1.42 for predicting no change", "least_change_taken_as_resolved": "0.95 eV"}}}, "known_limit": "Our DFT code often warns that a k-mesh, which is shifted off Γ, lacks the crystal's symmetry. For 107 bulk crystals with that warning, the HSE06 gaps were within 0.1 eV of VASP's. Its effect on the slabs is untested.", "warnings": ["Nothing tests how far the two crystals would react in time, or whether this interface could be grown. Other faces, endings or oxygen contents can give very different values."], "caution": "Some of these results are doubtful; see the notes after them.", "substrate": {"formula": "CuAlO2", "space_group": "P6_3/mmc", "lattice_lengths_A": [2.834, 2.834, 11.297], "face": "(10-10)", "cells_in_the_ending": 1, "outer_planes_before_relaxing": "CuO₂, Al₂ at 0.8 Å, CuO₂ at 1.6 Å, CuO₂ at 2.5 Å", "on_the_relaxed_bare_face": "each element's outermost atom lies at a depth of 0.0 Å for Cu, 0.0 Å for O and 0.8 Å for Al", "hse06_gap_eV": 3.5, "r2scan_rvv10_gap_without_spin_orbit_coupling_eV": 2.26, "spin_orbit_coupling_included": true, "bare_ionisation_energy_eV": 6.17, "bare_electron_affinity_eV": 2.67}, "film": {"formula": "BaO", "space_group": "Fm-3m", "lattice_lengths_A": [5.516, 5.516, 5.516], "face": "(100)", "cells_in_the_ending": 1, "outer_planes_before_relaxing": "BaO, BaO at 2.8 Å", "on_the_relaxed_bare_face": "each element's outermost atom lies at a depth of 0.0 Å for Ba and 0.1 Å for O", "note": "The lattice lengths are the unstrained crystal's, and the bare levels the strained film's.", "hse06_gap_eV": 3.23, "r2scan_rvv10_gap_without_spin_orbit_coupling_eV": 2.27, "spin_orbit_coupling_included": true, "bare_ionisation_energy_eV": 4.28, "bare_electron_affinity_eV": 1.05}, "fit": "4 cells of BaO(100) on 2 of CuAlO₂(10-10), with [001] along [1-210], in 64.0 Å² and 184 atoms; the film is strained by +2.7% and +2.4% in the plane and −1.4% along its normal", "values": {"valence_offset_eV": 0.7, "conduction_offset_eV": 0.42, "work_of_separation_J_per_m2": 0.54, "shortest_distance_across_A": 1.76, "interface_dipole_eV": -1.2, "alignment": "staggered (type II), with the lower conduction edge in CuAlO₂ and the higher valence edge in BaO"}, "standard_errors": {}, "definitions": {"valence_offset_eV": "The film's valence edge less the substrate's.", "conduction_offset_eV": "The film's conduction edge less the substrate's.", "work_of_separation_J_per_m2": "The energy to part the interface into two relaxed slabs, with the film still strained.", "shortest_distance_across_A": "The shortest distance between an atom of the substrate and one of the film.", "interface_dipole_eV": "How far joining raises the film's levels against the substrate's, from where a common vacuum level puts them."}, "search": ["the learned potential PET-MAD, with D3's dispersion, relaxed 32 placings, and has a work of separation of 0.64 J/m² for this one", "CuAlO₂ ends, before relaxing and in one cell of its face, in CuO₂, Al₂ at 0.8 Å, CuO₂ at 1.6 Å, CuO₂ at 2.5 Å", "BaO ends, before relaxing and in one cell of its face, in BaO, BaO at 2.8 Å"], "other_endings": [], "bonding": "shortest distance across 1.76 Å (O–Cu, the film's atom first); contacts within 1.17 times their covalent radii and 0.7 Å of both atoms' shortest: O–Cu 1.6 per nm² at 1.76 Å, Ba–O 1.6 per nm² at 2.76 Å, Ba–Cu 1.6 per nm² at 3.43 Å", "structure": {"cell_A": [[5.667, 0.0, 0.0], [0.0, 11.297, 0.0], [0.0, 0.0, 51.84]], "symbols": "Cu O O Al Al Cu O O Cu O O Al Al Cu O O Cu O O Al Al Cu O O Cu O O Al Al Cu O O Cu O O Al Al Cu O O Cu O O Al Al Cu O O Cu O O Al Al Cu O O Cu O O Al Al Cu O O Cu O O Al Al Cu O O Cu O O Al Al Cu O O Cu O O Al Al Cu O O Cu O O Al Al Cu O O Cu O O Al Al Cu O O Cu O O Al Al Cu O O Cu O O Al Al Cu O O Cu O O Al Al Cu O O Ba O Ba O Ba O Ba O Ba O Ba O Ba O Ba O Ba O Ba O Ba O Ba O Ba O Ba O Ba O Ba O Ba O Ba O Ba O Ba O Ba O Ba O Ba O Ba O Ba O Ba O Ba O Ba O", "substrate_atoms": 128, "positions_from_the_learned_potential_A": [[0.0, 2.82, 6.75], [5.67, 0.96, 6.78], [5.66, 4.68, 6.78], [1.42, 0.2, 7.6], [1.42, 5.44, 7.6], [2.83, 8.47, 8.41], [2.83, 10.34, 8.31], [2.83, 6.6, 8.31], [1.42, 2.82, 9.28], [1.42, 0.97, 9.29], [1.42, 4.68, 9.29], [5.67, 11.27, 10.04], [5.67, 5.67, 10.04], [1.42, 8.47, 10.85], [1.42, 10.32, 10.86], [1.42, 6.62, 10.86], [0.0, 2.82, 11.69], [0.0, 0.96, 11.69], [5.67, 4.69, 11.69], [1.42, 0.0, 12.51], [1.42, 5.65, 12.51], [2.83, 8.47, 13.32], [2.83, 10.33, 13.32], [2.83, 6.61, 13.32], [1.42, 2.82, 14.14], [1.42, 0.96, 14.14], [1.42, 4.69, 14.14], [0.0, 0.0, 14.96], [0.0, 5.65, 14.96], [1.42, 8.47, 15.78], [1.42, 10.33, 15.78], [1.42, 6.61, 15.78], [0.0, 2.82, 16.6], [0.0, 0.96, 16.6], [0.0, 4.69, 16.6], [1.42, 0.0, 17.41], [1.42, 5.65, 17.41], [2.83, 8.47, 18.23], [2.83, 10.33, 18.23], [2.83, 6.61, 18.23], [1.42, 2.82, 19.05], [1.42, 0.96, 19.05], [1.42, 4.69, 19.05], [0.0, 0.0, 19.87], [0.0, 5.65, 19.87], [1.42, 8.47, 20.69], [1.42, 10.34, 20.69], [1.42, 6.6, 20.69], [5.66, 2.83, 21.52], [5.66, 0.97, 21.52], [5.66, 4.68, 21.52], [1.41, 0.02, 22.32], [1.42, 5.62, 22.32], [2.85, 8.47, 23.08], [2.82, 10.32, 23.12], [2.83, 6.62, 23.14], [1.42, 2.82, 23.9], [1.41, 0.96, 23.99], [1.43, 4.67, 23.95], [5.64, 11.16, 24.75], [0.04, 5.79, 24.79], [1.13, 9.67, 27.22], [1.39, 10.6, 25.7], [1.43, 6.24, 25.81], [2.83, 2.82, 6.75], [2.83, 0.96, 6.78], [2.83, 4.68, 6.78], [4.25, 0.2, 7.6], [4.25, 5.44, 7.6], [5.66, 8.47, 8.41], [5.67, 10.34, 8.31], [5.66, 6.6, 8.31], [4.25, 2.82, 9.28], [4.25, 0.97, 9.29], [4.25, 4.68, 9.29], [2.83, 11.27, 10.04], [2.83, 5.67, 10.04], [4.25, 8.47, 10.85], [4.25, 10.32, 10.86], [4.25, 6.62, 10.86], [2.83, 2.82, 11.69], [2.83, 0.96, 11.69], [2.83, 4.69, 11.69], [4.25, 0.0, 12.51], [4.25, 5.65, 12.51], [5.67, 8.47, 13.32], [5.67, 10.33, 13.32], [5.67, 6.61, 13.32], [4.25, 2.82, 14.14], [4.25, 0.96, 14.14], [4.25, 4.69, 14.14], [2.83, 0.0, 14.96], [2.83, 5.65, 14.96], [4.25, 8.47, 15.78], [4.25, 10.33, 15.78], [4.25, 6.61, 15.78], [2.83, 2.82, 16.6], [2.83, 0.96, 16.6], [2.83, 4.69, 16.6], [4.25, 0.0, 17.41], [4.25, 5.65, 17.41], [5.67, 8.47, 18.23], [5.67, 10.33, 18.23], [5.67, 6.61, 18.23], [4.25, 2.82, 19.05], [4.25, 0.96, 19.05], [4.25, 4.69, 19.05], [2.83, 0.0, 19.87], [2.83, 5.65, 19.87], [4.25, 8.47, 20.69], [4.25, 10.34, 20.69], [4.25, 6.61, 20.7], [2.85, 2.83, 21.52], [2.84, 0.97, 21.52], [2.85, 4.68, 21.52], [4.24, 0.01, 22.31], [4.26, 5.64, 22.34], [5.65, 8.47, 23.08], [5.66, 10.32, 23.11], [0.02, 6.62, 23.13], [4.25, 2.83, 23.97], [4.24, 0.96, 24.08], [4.26, 4.69, 24.09], [2.83, 11.15, 24.77], [2.84, 5.81, 24.81], [4.29, 8.47, 25.56], [4.24, 10.33, 25.61], [4.29, 6.62, 25.59], [1.02, 6.61, 45.09], [1.02, 9.42, 44.97], [1.03, 9.44, 42.42], [1.01, 6.61, 42.47], [1.03, 6.62, 39.68], [1.03, 9.44, 39.68], [1.03, 9.44, 36.96], [1.03, 6.62, 36.96], [1.03, 6.62, 34.24], [1.03, 9.44, 34.24], [1.03, 9.36, 31.51], [0.99, 6.63, 31.6], [3.88, 9.56, 28.8], [0.94, 9.15, 28.9], [1.02, 0.96, 45.09], [1.02, 3.77, 44.97], [1.03, 3.8, 42.42], [1.01, 0.96, 42.47], [1.03, 0.97, 39.68], [1.03, 3.79, 39.68], [1.03, 3.79, 36.96], [1.03, 0.97, 36.96], [1.03, 0.97, 34.24], [1.03, 3.79, 34.24], [1.05, 3.93, 31.52], [1.01, 0.94, 31.46], [3.89, 3.83, 28.82], [0.92, 3.69, 28.95], [3.86, 9.44, 45.09], [3.85, 0.95, 44.97], [3.86, 0.97, 42.42], [3.84, 9.44, 42.47], [3.86, 9.44, 39.68], [3.86, 0.97, 39.68], [3.86, 0.97, 36.96], [3.86, 9.44, 36.96], [3.86, 9.44, 34.24], [3.86, 0.97, 34.24], [3.88, 0.99, 31.53], [3.88, 9.46, 31.43], [1.07, 1.16, 28.89], [3.7, 0.82, 28.97], [3.86, 3.79, 45.09], [3.85, 6.6, 44.97], [3.86, 6.62, 42.42], [3.84, 3.79, 42.47], [3.86, 3.79, 39.68], [3.86, 6.62, 39.68], [3.86, 6.62, 36.96], [3.86, 3.79, 36.96], [3.86, 3.79, 34.24], [3.86, 6.62, 34.24], [3.87, 6.65, 31.46], [3.86, 3.77, 31.47], [1.1, 6.43, 28.45], [3.63, 6.32, 29.01]], "relaxed_positions_A": [[0.0, 2.82, 6.75], [5.67, 0.96, 6.78], [5.66, 4.68, 6.78], [1.42, 0.2, 7.6], [1.42, 5.44, 7.6], [2.83, 8.47, 8.41], [2.83, 10.34, 8.31], [2.83, 6.6, 8.31], [1.42, 2.82, 9.28], [1.42, 0.97, 9.29], [1.42, 4.68, 9.29], [5.67, 11.27, 10.04], [5.67, 5.67, 10.04], [1.42, 8.47, 10.85], [1.42, 10.32, 10.86], [1.42, 6.62, 10.86], [0.0, 2.82, 11.69], [0.0, 0.96, 11.69], [5.67, 4.69, 11.69], [1.42, 0.0, 12.51], [1.42, 5.65, 12.51], [2.83, 8.47, 13.32], [2.83, 10.33, 13.32], [2.83, 6.61, 13.32], [1.42, 2.82, 14.14], [1.42, 0.96, 14.14], [1.42, 4.69, 14.14], [0.0, 0.0, 14.96], [0.0, 5.65, 14.96], [1.42, 8.47, 15.78], [1.42, 10.33, 15.78], [1.42, 6.61, 15.78], [0.0, 2.82, 16.6], [0.0, 0.96, 16.6], [0.0, 4.69, 16.6], [1.42, 0.0, 17.41], [1.42, 5.65, 17.41], [2.83, 8.47, 18.23], [2.83, 10.33, 18.23], [2.83, 6.61, 18.23], [1.42, 2.82, 19.05], [1.42, 0.96, 19.05], [1.42, 4.69, 19.05], [0.0, 0.0, 19.87], [0.0, 5.65, 19.87], [1.42, 8.47, 20.69], [1.42, 10.34, 20.69], [1.42, 6.6, 20.69], [5.66, 2.83, 21.51], [5.65, 0.97, 21.51], [5.66, 4.68, 21.51], [1.41, 0.03, 22.32], [1.42, 5.62, 22.33], [2.86, 8.47, 23.07], [2.82, 10.33, 23.11], [2.83, 6.62, 23.13], [1.42, 2.82, 23.87], [1.41, 0.97, 23.96], [1.42, 4.66, 23.94], [5.64, 11.16, 24.75], [0.04, 5.81, 24.8], [1.12, 9.64, 27.19], [1.39, 10.62, 25.69], [1.43, 6.26, 25.79], [2.83, 2.82, 6.75], [2.83, 0.96, 6.78], [2.83, 4.68, 6.78], [4.25, 0.2, 7.6], [4.25, 5.44, 7.6], [5.66, 8.47, 8.41], [5.67, 10.34, 8.31], [5.66, 6.6, 8.31], [4.25, 2.82, 9.28], [4.25, 0.97, 9.29], [4.25, 4.68, 9.29], [2.83, 11.27, 10.04], [2.83, 5.67, 10.04], [4.25, 8.47, 10.85], [4.25, 10.32, 10.86], [4.25, 6.62, 10.86], [2.83, 2.82, 11.69], [2.83, 0.96, 11.69], [2.83, 4.69, 11.69], [4.25, 0.0, 12.51], [4.25, 5.65, 12.51], [5.67, 8.47, 13.32], [5.67, 10.33, 13.32], [5.67, 6.61, 13.32], [4.25, 2.82, 14.14], [4.25, 0.96, 14.14], [4.25, 4.69, 14.14], [2.83, 0.0, 14.96], [2.83, 5.65, 14.96], [4.25, 8.47, 15.78], [4.25, 10.33, 15.78], [4.25, 6.61, 15.78], [2.83, 2.82, 16.6], [2.83, 0.96, 16.6], [2.83, 4.69, 16.6], [4.25, 0.0, 17.41], [4.25, 5.65, 17.41], [5.67, 8.47, 18.23], [5.67, 10.33, 18.23], [5.67, 6.61, 18.23], [4.25, 2.82, 19.05], [4.25, 0.96, 19.05], [4.25, 4.69, 19.05], [2.83, 0.0, 19.87], [2.83, 5.65, 19.87], [4.25, 8.47, 20.68], [4.25, 10.34, 20.69], [4.25, 6.61, 20.69], [2.84, 2.83, 21.51], [2.84, 0.97, 21.51], [2.85, 4.68, 21.51], [4.24, 0.01, 22.32], [4.26, 5.63, 22.35], [5.64, 8.47, 23.07], [5.66, 10.33, 23.1], [0.02, 6.62, 23.12], [4.25, 2.83, 23.95], [4.24, 0.97, 24.06], [4.26, 4.69, 24.09], [2.83, 11.15, 24.77], [2.84, 5.83, 24.82], [4.3, 8.47, 25.56], [4.24, 10.34, 25.58], [4.29, 6.64, 25.57], [1.02, 6.59, 45.06], [1.01, 9.39, 44.94], [1.02, 9.42, 42.39], [1.0, 6.58, 42.44], [1.02, 6.59, 39.65], [1.02, 9.41, 39.65], [1.02, 9.41, 36.93], [1.02, 6.59, 36.93], [1.02, 6.59, 34.21], [1.02, 9.41, 34.21], [1.03, 9.35, 31.5], [1.0, 6.6, 31.52], [3.87, 9.47, 28.81], [0.94, 9.12, 28.87], [1.02, 0.94, 45.06], [1.01, 3.74, 44.94], [1.02, 3.77, 42.39], [1.0, 0.93, 42.44], [1.02, 0.94, 39.65], [1.02, 3.76, 39.65], [1.02, 3.76, 36.93], [1.02, 0.94, 36.93], [1.02, 0.94, 34.21], [1.02, 3.76, 34.21], [1.04, 3.88, 31.51], [1.02, 0.92, 31.4], [3.88, 3.81, 28.8], [0.95, 3.68, 28.91], [3.85, 9.41, 45.06], [3.85, 0.92, 44.94], [3.86, 0.94, 42.39], [3.84, 9.41, 42.44], [3.85, 9.41, 39.65], [3.85, 0.94, 39.65], [3.85, 0.94, 36.93], [3.85, 9.41, 36.93], [3.85, 9.41, 34.21], [3.85, 0.94, 34.21], [3.87, 0.97, 31.49], [3.87, 9.43, 31.39], [1.05, 1.14, 28.84], [3.73, 0.84, 28.93], [3.85, 3.76, 45.06], [3.85, 6.57, 44.94], [3.86, 6.59, 42.39], [3.84, 3.76, 42.44], [3.85, 3.76, 39.65], [3.85, 6.59, 39.65], [3.85, 6.59, 36.93], [3.85, 3.76, 36.93], [3.85, 3.76, 34.21], [3.85, 6.59, 34.21], [3.87, 6.61, 31.46], [3.86, 3.75, 31.4], [1.09, 6.42, 28.53], [3.67, 6.37, 28.97]], "largest_force_eV_per_A": 0.052}, "notes_on_the_results": {"warnings": ["The joined cell has rearranged, moving an atom of Cu in CuAlO₂ by 2.0 Å, and another search could end elsewhere.", "The crystals have begun to react or mix, and the values include that. These atoms have lost at least half of their shortest bonds to their own crystal, and are bonded to the other: 1 Cu of CuAlO₂ (from O to O)."]}, "run_times": ["structure search with the learned potential PET-MAD and D3 (184 atoms): 494 s on 16 vCPUs (AMD EPYC).", "r²SCAN+rVV10 potentials and edges of a bulk crystal in our DFT code, 2 runs (2 to 8 atoms): 4 to 6 s each on 16 vCPUs (AMD EPYC, Intel Xeon).", "HSE06 band edges of a bulk crystal in our DFT code, 2 runs (2 to 8 atoms): 5 to 10 s each on 16 vCPUs (AMD EPYC, Intel Xeon).", "r²SCAN+rVV10 relaxation of a slab in our DFT code, 3 runs (56 to 184 atoms): 68 to 752 s each on 16 vCPUs (AMD EPYC).", "r²SCAN+rVV10 single point of a slab in our DFT code, 3 runs (56 to 184 atoms): 48 to 230 s each on 16 vCPUs (AMD EPYC)."]}